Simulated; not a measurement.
{"material": "I4₁/amd ZrSiO₄(100) on P6₃cm YInO₃(10-10)", "family": "junctions of semiconductors and insulators", "design": {"substrate": "YInO3", "film": "ZrSiO4", "fit": 1}, "method": "One abrupt interface between two stoichiometric slabs in vacuum, at 0 K, with the film strained to the substrate. Indices are on the axes of each space group's standard setting. Each crystal was relaxed beforehand in r²SCAN+rVV10 in VASP. The learned potential PET-MAD ranked its faces and endings, and with D3 chose the arrangement, and but for magnetic metals and some other magnets set the film's thinning and inner displacements and each slab's far face, which DFT holds as they are. r²SCAN+rVV10 in our DFT code (PAW, 480 eV, dipole correction) relaxed up to 6 Å on each side of the interface, and the same atoms of each slab alone, for up to three pairs of endings. The values are those of the pair with the highest work of separation less the cost of its two cuts, which is the potential's less what the bare slabs gain in DFT. Band edges are those of the unstrained bulk crystals in HSE06, plus any spin–orbit shift from r²SCAN in VASP, lined up by the atoms' potentials in each slab's middle, and followed to the interface along any field there.", "check_against_measurements": {"summary": "The valence offsets were compared with published measurements on 103 pairs, whatever face was measured, and the conduction offsets on 40, many of them derived from measured gaps. They were 0.91 and 0.93 eV off (root mean square). Half of the valence offsets were within 0.38 eV, but 19 missed by over 1 eV, and the worst by 3.9 eV. Sorted afterwards, those with a face that is said to be made neutral by a partly filled plane, or with a warning of a field, did no better than predicting no change, and those with a gap of over 6 eV were about 1.2 eV off. The work and the dipole are unchecked. About a fifth of the library was added after this comparison: most of its magnets, ordered alloys and semimetals, every crystal of over 24 atoms, and those with Pr, Nd or a noble gas.", "properties": {"valence offset": {"bar": "missed, with a mean error in a change of 0.92 eV, against a bar of 0.35 and 1.76 for predicting no change", "least_change_taken_as_resolved": "0.95 eV"}, "conduction offset": {"bar": "missed, with a mean error in a change of 0.70 eV, against a bar of 0.35 and 1.42 for predicting no change", "least_change_taken_as_resolved": "0.95 eV"}}}, "warnings": ["Only those faces of YInO₃ that have small cells were tried, so it may have one of lower energy.", "Nothing tests how far the two crystals would react in time, or whether this interface could be grown. Other faces, endings or oxygen contents can give very different values."], "caution": "Some of these results are doubtful; see the notes after them.", "substrate": {"formula": "YInO3", "space_group": "P6_3cm", "lattice_lengths_A": [6.275, 6.275, 12.263], "face": "(10-10)", "cells_in_the_ending": 1, "outer_planes_before_relaxing": "Y₂In₂O₄, O₂ at 0.3 Å, Y₂In₂O₄ at 1.9 Å, O₂ at 2.1 Å", "on_the_relaxed_bare_face": "each element's outermost atom lies at a depth of 0.0 Å for O, 0.2 Å for In and 0.3 Å for Y", "hse06_gap_eV": 3.57, "r2scan_rvv10_gap_without_spin_orbit_coupling_eV": 2.59, "spin_orbit_coupling_included": true, "bare_ionisation_energy_eV": 6.43, "bare_electron_affinity_eV": 2.86}, "film": {"formula": "ZrSiO4", "space_group": "I4_1/amd", "lattice_lengths_A": [6.605, 6.605, 5.99], "face": "(100)", "cells_in_the_ending": 1, "outer_planes_before_relaxing": "O₂, Zr₂Si₂O₄ at 1.2 Å, O₂ at 2.4 Å", "on_the_relaxed_bare_face": "each element's outermost atom lies at a depth of 0.0 Å for O, 1.1 Å for Si and 1.2 Å for Zr", "note": "The lattice lengths are the unstrained crystal's, and the bare levels the strained film's.", "hse06_gap_eV": 6.49, "r2scan_rvv10_gap_without_spin_orbit_coupling_eV": 5.27, "spin_orbit_coupling_included": true, "bare_ionisation_energy_eV": 9.08, "bare_electron_affinity_eV": 2.59}, "fit": "2 cells of ZrSiO₄(100) on 1 of YInO₃(10-10), with [010] along [1-210], in 77.0 Å² and 264 atoms; the film is strained by +2.4% and −5.0% in the plane and +0.4% along its normal", "values": {"valence_offset_eV": -0.99, "conduction_offset_eV": 1.93, "work_of_separation_J_per_m2": 1.68, "shortest_distance_across_A": 2.04, "interface_dipole_eV": 1.66, "alignment": "straddling (type I), with the lower conduction edge in YInO₃ and the higher valence edge in YInO₃"}, "standard_errors": {}, "definitions": {"valence_offset_eV": "The film's valence edge less the substrate's.", "conduction_offset_eV": "The film's conduction edge less the substrate's.", "work_of_separation_J_per_m2": "The energy to part the interface into two relaxed slabs, with the film still strained.", "shortest_distance_across_A": "The shortest distance between an atom of the substrate and one of the film.", "interface_dipole_eV": "How far joining raises the film's levels against the substrate's, from where a common vacuum level puts them."}, "search": ["the learned potential PET-MAD, with D3's dispersion, relaxed 30 placings of 3 pairs of endings, and has a work of separation of 1.67 J/m² for this one", "YInO₃ ends, before relaxing and in one cell of its face, in Y₂In₂O₄, O₂ at 0.3 Å, Y₂In₂O₄ at 1.9 Å, O₂ at 2.1 Å", "ZrSiO₄ ends, before relaxing and in one cell of its face, in O₂, Zr₂Si₂O₄ at 1.2 Å, O₂ at 2.4 Å"], "other_endings": ["in the same DFT with YInO₃ ending in Y₂In₂O₄, O₂ at 0.3 Å, Y₂In₂O₆ at 2.0 Å, which ranks 0.18 J/m² behind: valence offset −1.16 eV, conduction offset +1.75 eV, dipole +1.46 eV and work of separation 1.50 J/m², with a bare ionisation energy of 6.46 eV for YInO₃ and Zr–O nearest across (its joined cell's furthest atom, of O, moved 2.06 Å; less sure, for a rearranged joined cell and the start of a reaction or of mixing)", "in the same DFT with YInO₃ ending in Y₂In₂O₆, Y₂In₂O₄ at 1.8 Å, O₂ at 2.0 Å, which ranks 0.44 J/m² behind: valence offset −0.54 eV, conduction offset +2.38 eV, dipole +2.12 eV and work of separation 1.24 J/m², with a bare ionisation energy of 6.43 eV for YInO₃ and Zr–O nearest across (its joined cell's furthest atom, of O, moved 1.65 Å; less sure, for a rearranged joined cell and the start of a reaction or of mixing)"], "bonding": "shortest distance across 2.04 Å (Zr–O, the film's atom first); contacts within 1.17 times their covalent radii and 0.7 Å of both atoms' shortest: Zr–O 5.2 per nm² at 2.04–2.08 Å, O–In 2.6 per nm² at 2.17 Å, O–Y 7.8 per nm² at 2.29–2.96 Å, Si–Y 2.6 per nm² at 2.92 Å", "structure": {"cell_A": [[6.275, 0.0, 0.0], [0.0, 12.263, 0.0], [0.0, 0.0, 53.76]], "symbols": "Y Y In In O O O O O O O O Y Y In In O O O O O O In In Y Y O O O O Y Y In In O O O O O O O O Y Y In In O O O O O O Y Y In In O O O O Y Y In In O O O O O O O O Y Y In In O O O O O O Y Y In In O O O O Y Y In In O O O O O O O O Y Y In In O O O O O O Y Y In In O O O O O O Zr Zr Si Si O O O O O O O O Zr Zr Si Si O O O O O O O O Zr Zr Si Si O O O O O O O O Zr Zr Si Si O O O O O O O O Zr Zr Si Si O O O O O O O O Zr Zr Si Si O O O O O O O O Zr Zr Si Si O O O O O O O O Zr Zr Si Si O O O O O O O O Zr Zr Si Si O O O O O O O O Zr Zr Si Si O O O O O O O O Zr Zr Si Si O O O O O O O O Zr Zr Si Si O O O O O O", "substrate_atoms": 120, "positions_from_the_learned_potential_A": [[6.24, 0.17, 7.06], [0.04, 6.31, 7.06], [4.46, 9.05, 6.95], [1.82, 2.92, 6.96], [0.23, 8.56, 6.81], [6.05, 2.43, 6.81], [4.51, 11.07, 6.79], [1.76, 4.94, 6.79], [4.14, 7.05, 6.95], [2.14, 0.91, 6.95], [0.96, 11.14, 8.51], [5.32, 5.01, 8.51], [3.13, 11.89, 8.58], [3.15, 5.76, 8.58], [1.12, 9.03, 8.61], [5.15, 2.9, 8.61], [3.18, 9.42, 8.66], [3.09, 3.29, 8.66], [1.16, 6.92, 8.85], [5.11, 0.79, 8.85], [2.01, 0.81, 10.3], [4.27, 6.94, 10.3], [2.07, 2.88, 10.47], [4.2, 9.01, 10.47], [6.27, 5.73, 10.5], [0.0, 11.86, 10.5], [6.24, 3.22, 10.43], [0.04, 9.35, 10.43], [2.17, 4.97, 10.62], [4.1, 11.11, 10.62], [3.14, 0.06, 12.28], [3.14, 6.19, 12.28], [1.05, 9.01, 12.28], [5.23, 2.88, 12.28], [3.14, 8.61, 12.28], [3.14, 2.48, 12.28], [1.22, 11.11, 12.28], [5.06, 4.98, 12.28], [0.86, 6.93, 12.28], [5.41, 0.8, 12.28], [4.1, 11.11, 13.94], [2.18, 4.98, 13.94], [6.28, 11.89, 14.09], [6.28, 5.76, 14.09], [4.18, 9.01, 14.09], [2.09, 2.88, 14.09], [6.28, 9.36, 14.09], [6.28, 3.23, 14.09], [4.28, 6.93, 14.25], [2.0, 0.8, 14.25], [5.14, 0.8, 15.74], [1.14, 6.93, 15.74], [3.14, 5.76, 15.9], [3.14, 11.89, 15.9], [5.23, 2.88, 15.9], [1.05, 9.01, 15.9], [3.14, 3.23, 15.9], [3.14, 9.36, 15.9], [5.32, 4.98, 16.05], [0.96, 11.11, 16.05], [6.28, 0.06, 17.71], [6.28, 6.19, 17.71], [4.18, 9.01, 17.71], [2.09, 2.88, 17.71], [6.28, 8.61, 17.71], [6.28, 2.48, 17.71], [4.36, 11.11, 17.71], [1.92, 4.98, 17.71], [4.0, 6.93, 17.71], [2.28, 0.8, 17.71], [0.96, 11.11, 19.37], [5.32, 4.98, 19.37], [3.14, 11.89, 19.52], [3.14, 5.76, 19.52], [1.05, 9.01, 19.52], [5.23, 2.88, 19.52], [3.14, 9.36, 19.52], [3.14, 3.23, 19.52], [1.14, 6.93, 19.68], [5.14, 0.8, 19.68], [2.0, 0.8, 21.17], [4.28, 6.93, 21.17], [0.0, 5.76, 21.33], [0.0, 11.89, 21.33], [2.09, 2.88, 21.33], [4.18, 9.01, 21.33], [0.0, 3.23, 21.33], [0.0, 9.36, 21.33], [2.18, 4.98, 21.48], [4.1, 11.11, 21.48], [3.09, 0.14, 23.1], [3.19, 6.27, 23.1], [1.02, 8.99, 23.22], [5.26, 2.86, 23.22], [3.16, 8.67, 23.13], [3.13, 2.54, 23.12], [1.18, 11.11, 23.18], [5.1, 4.98, 23.19], [0.91, 6.91, 23.06], [5.37, 0.78, 23.06], [3.9, 11.22, 24.86], [2.39, 5.07, 24.85], [6.1, 11.86, 24.83], [0.19, 5.74, 24.84], [3.94, 9.09, 25.11], [2.34, 2.95, 25.09], [6.05, 9.5, 24.9], [0.23, 3.36, 24.9], [4.66, 7.01, 25.09], [1.62, 0.88, 25.07], [4.16, 1.71, 25.52], [2.1, 7.82, 25.52], [3.36, 6.17, 26.54], [2.89, 0.04, 26.54], [5.29, 2.99, 26.65], [1.0, 9.12, 26.65], [3.36, 4.01, 27.14], [2.98, 10.12, 27.12], [6.06, 4.91, 27.14], [0.29, 11.06, 27.13], [3.17, 10.14, 46.97], [0.04, 11.13, 46.97], [0.04, 6.74, 45.74], [3.17, 8.39, 45.74], [3.17, 5.2, 45.92], [0.04, 9.93, 45.92], [2.03, 6.39, 45.94], [1.18, 8.75, 45.93], [4.31, 6.39, 45.94], [5.17, 8.75, 45.94], [0.03, 10.89, 44.56], [3.18, 10.38, 44.56], [0.03, 7.22, 43.72], [3.18, 7.92, 43.71], [3.17, 9.92, 42.5], [0.04, 5.22, 42.5], [0.03, 8.29, 42.49], [3.17, 6.85, 42.49], [5.14, 9.41, 42.49], [4.34, 5.74, 42.49], [1.21, 9.41, 42.49], [2.0, 5.74, 42.49], [3.17, 7.89, 41.27], [0.04, 7.25, 41.27], [3.17, 10.31, 40.41], [0.04, 10.96, 40.41], [0.04, 6.83, 39.18], [3.17, 8.31, 39.18], [3.18, 5.23, 39.18], [0.03, 9.91, 39.18], [2.01, 6.35, 39.18], [1.2, 8.79, 39.18], [4.34, 6.35, 39.18], [5.14, 8.79, 39.18], [0.03, 10.96, 37.95], [3.17, 10.31, 37.95], [0.03, 7.25, 37.09], [3.18, 7.89, 37.09], [3.17, 9.9, 35.87], [0.03, 5.24, 35.87], [0.04, 8.3, 35.87], [3.17, 6.85, 35.87], [5.15, 9.42, 35.86], [4.34, 5.73, 35.86], [1.21, 9.42, 35.87], [2.0, 5.72, 35.87], [3.17, 7.89, 34.64], [0.04, 7.25, 34.64], [3.17, 10.31, 33.78], [0.04, 10.96, 33.78], [0.03, 6.83, 32.55], [3.17, 8.34, 32.6], [3.17, 5.24, 32.55], [0.04, 9.93, 32.53], [2.0, 6.36, 32.58], [1.2, 8.8, 32.52], [4.34, 6.36, 32.58], [5.15, 8.8, 32.52], [0.04, 10.99, 31.32], [3.18, 10.36, 31.3], [0.03, 7.19, 30.39], [3.13, 7.88, 30.57], [3.19, 9.85, 29.17], [0.02, 5.24, 29.16], [0.02, 8.32, 29.26], [3.16, 6.83, 29.38], [5.15, 9.46, 29.33], [4.32, 5.72, 29.25], [1.21, 9.43, 29.3], [2.0, 5.73, 29.09], [3.23, 7.82, 28.12], [0.07, 7.57, 27.84], [3.17, 4.01, 46.97], [0.04, 5.0, 46.97], [0.04, 0.61, 45.74], [3.17, 2.26, 45.74], [3.17, 11.34, 45.92], [0.04, 3.8, 45.92], [2.03, 0.26, 45.94], [1.18, 2.61, 45.93], [4.31, 0.26, 45.94], [5.17, 2.61, 45.94], [0.03, 4.76, 44.56], [3.18, 4.25, 44.56], [0.03, 1.09, 43.72], [3.18, 1.79, 43.71], [3.17, 3.79, 42.5], [0.04, 11.35, 42.5], [0.03, 2.16, 42.49], [3.17, 0.72, 42.49], [5.14, 3.27, 42.49], [4.34, 11.87, 42.49], [1.21, 3.27, 42.49], [2.0, 11.87, 42.49], [3.17, 1.76, 41.27], [0.04, 1.12, 41.27], [3.17, 4.18, 40.41], [0.04, 4.83, 40.41], [0.04, 0.7, 39.18], [3.17, 2.18, 39.18], [3.18, 11.36, 39.18], [0.03, 3.78, 39.18], [2.01, 0.22, 39.18], [1.2, 2.66, 39.18], [4.34, 0.22, 39.18], [5.14, 2.66, 39.18], [0.03, 4.83, 37.95], [3.17, 4.18, 37.95], [0.03, 1.12, 37.09], [3.18, 1.76, 37.09], [3.17, 3.77, 35.87], [0.03, 11.37, 35.87], [0.04, 2.17, 35.87], [3.17, 0.71, 35.87], [5.15, 3.29, 35.86], [4.34, 11.86, 35.86], [1.21, 3.29, 35.87], [2.0, 11.85, 35.87], [3.17, 1.76, 34.64], [0.04, 1.12, 34.64], [3.17, 4.18, 33.78], [0.04, 4.83, 33.78], [0.04, 0.7, 32.55], [3.18, 2.21, 32.6], [3.18, 11.37, 32.55], [0.04, 3.8, 32.53], [2.01, 0.23, 32.57], [1.2, 2.66, 32.51], [4.35, 0.23, 32.58], [5.15, 2.67, 32.52], [0.03, 4.86, 31.32], [3.16, 4.22, 31.31], [0.05, 1.06, 30.38], [3.21, 1.74, 30.57], [3.16, 3.72, 29.18], [0.05, 11.37, 29.16], [0.05, 2.19, 29.25], [3.19, 0.7, 29.37], [5.14, 3.3, 29.3], [4.35, 11.85, 29.09], [1.19, 3.33, 29.33], [2.03, 11.85, 29.21], [3.12, 1.69, 28.12], [6.27, 1.45, 27.83]], "relaxed_positions_A": [[6.24, 0.17, 7.06], [0.04, 6.31, 7.06], [4.46, 9.05, 6.95], [1.82, 2.92, 6.96], [0.23, 8.56, 6.81], [6.05, 2.43, 6.81], [4.51, 11.07, 6.79], [1.76, 4.94, 6.79], [4.14, 7.05, 6.95], [2.14, 0.91, 6.95], [0.96, 11.14, 8.51], [5.32, 5.01, 8.51], [3.13, 11.89, 8.58], [3.15, 5.76, 8.58], [1.12, 9.03, 8.61], [5.15, 2.9, 8.61], [3.18, 9.42, 8.66], [3.09, 3.29, 8.66], [1.16, 6.92, 8.85], [5.11, 0.79, 8.85], [2.01, 0.81, 10.3], [4.27, 6.94, 10.3], [2.07, 2.88, 10.47], [4.2, 9.01, 10.47], [6.27, 5.73, 10.5], [0.0, 11.86, 10.5], [6.24, 3.22, 10.43], [0.04, 9.35, 10.43], [2.17, 4.97, 10.62], [4.1, 11.11, 10.62], [3.14, 0.06, 12.28], [3.14, 6.19, 12.28], [1.05, 9.01, 12.28], [5.23, 2.88, 12.28], [3.14, 8.61, 12.28], [3.14, 2.48, 12.28], [1.22, 11.11, 12.28], [5.06, 4.98, 12.28], [0.86, 6.93, 12.28], [5.41, 0.8, 12.28], [4.1, 11.11, 13.94], [2.18, 4.98, 13.94], [6.28, 11.89, 14.09], [6.28, 5.76, 14.09], [4.18, 9.01, 14.09], [2.09, 2.88, 14.09], [6.28, 9.36, 14.09], [6.28, 3.23, 14.09], [4.28, 6.93, 14.25], [2.0, 0.8, 14.25], [5.14, 0.8, 15.74], [1.14, 6.93, 15.74], [3.14, 5.76, 15.9], [3.14, 11.89, 15.9], [5.23, 2.88, 15.9], [1.05, 9.01, 15.9], [3.14, 3.23, 15.9], [3.14, 9.36, 15.9], [5.32, 4.98, 16.05], [0.96, 11.11, 16.05], [6.28, 0.06, 17.71], [6.28, 6.19, 17.71], [4.18, 9.01, 17.71], [2.09, 2.88, 17.71], [6.28, 8.61, 17.71], [6.28, 2.48, 17.71], [4.36, 11.11, 17.71], [1.92, 4.98, 17.71], [4.0, 6.93, 17.71], [2.28, 0.8, 17.71], [0.96, 11.11, 19.37], [5.32, 4.98, 19.37], [3.14, 11.89, 19.52], [3.14, 5.76, 19.52], [1.05, 9.01, 19.52], [5.23, 2.88, 19.52], [3.14, 9.36, 19.52], [3.14, 3.23, 19.52], [1.14, 6.93, 19.68], [5.14, 0.8, 19.68], [2.0, 0.8, 21.17], [4.28, 6.93, 21.17], [0.0, 5.76, 21.33], [0.0, 11.89, 21.33], [2.09, 2.88, 21.33], [4.18, 9.01, 21.33], [0.0, 3.23, 21.33], [0.0, 9.36, 21.33], [2.18, 4.98, 21.48], [4.1, 11.11, 21.48], [3.08, 0.13, 23.09], [3.19, 6.26, 23.09], [1.02, 8.99, 23.22], [5.26, 2.86, 23.21], [3.15, 8.66, 23.14], [3.13, 2.53, 23.13], [1.17, 11.12, 23.19], [5.1, 4.99, 23.19], [0.9, 6.91, 23.06], [5.37, 0.78, 23.05], [3.89, 11.21, 24.85], [2.38, 5.06, 24.84], [6.07, 11.89, 24.83], [0.19, 5.75, 24.84], [3.94, 9.08, 25.11], [2.34, 2.95, 25.09], [6.05, 9.51, 24.9], [0.22, 3.37, 24.89], [4.65, 7.01, 25.11], [1.62, 0.89, 25.08], [4.19, 1.65, 25.53], [2.07, 7.78, 25.52], [3.33, 6.17, 26.54], [2.9, 0.04, 26.55], [5.31, 2.97, 26.64], [0.98, 9.11, 26.63], [3.38, 4.01, 27.13], [2.96, 10.12, 27.12], [6.1, 4.89, 27.15], [0.28, 11.05, 27.14], [3.17, 10.12, 46.98], [0.04, 11.11, 46.98], [0.04, 6.73, 45.74], [3.18, 8.38, 45.74], [3.18, 5.19, 45.93], [0.04, 9.92, 45.92], [2.04, 6.38, 45.94], [1.18, 8.73, 45.94], [4.32, 6.38, 45.95], [5.17, 8.73, 45.95], [0.04, 10.87, 44.56], [3.18, 10.37, 44.56], [0.04, 7.2, 43.72], [3.18, 7.9, 43.72], [3.18, 9.91, 42.51], [0.04, 5.2, 42.51], [0.04, 8.27, 42.5], [3.18, 6.84, 42.5], [5.14, 9.39, 42.49], [4.35, 5.72, 42.49], [1.21, 9.39, 42.5], [2.01, 5.72, 42.5], [3.18, 7.88, 41.27], [0.04, 7.23, 41.27], [3.17, 10.3, 40.41], [0.05, 10.94, 40.41], [0.04, 6.82, 39.19], [3.18, 8.29, 39.19], [3.18, 5.21, 39.19], [0.04, 9.9, 39.18], [2.01, 6.34, 39.18], [1.21, 8.78, 39.18], [4.35, 6.34, 39.19], [5.15, 8.77, 39.19], [0.04, 10.94, 37.96], [3.18, 10.3, 37.96], [0.04, 7.23, 37.1], [3.18, 7.88, 37.1], [3.18, 9.88, 35.87], [0.04, 5.23, 35.87], [0.04, 8.28, 35.87], [3.18, 6.83, 35.87], [5.15, 9.4, 35.87], [4.34, 5.71, 35.87], [1.21, 9.4, 35.87], [2.01, 5.71, 35.87], [3.18, 7.88, 34.64], [0.04, 7.23, 34.64], [3.17, 10.3, 33.79], [0.05, 10.94, 33.78], [0.04, 6.82, 32.54], [3.18, 8.32, 32.6], [3.18, 5.22, 32.55], [0.04, 9.92, 32.53], [2.0, 6.34, 32.59], [1.2, 8.78, 32.53], [4.35, 6.35, 32.59], [5.15, 8.79, 32.52], [0.05, 10.98, 31.32], [3.18, 10.35, 31.3], [0.03, 7.19, 30.4], [3.14, 7.86, 30.58], [3.19, 9.84, 29.16], [0.03, 5.23, 29.15], [0.02, 8.32, 29.27], [3.17, 6.83, 29.38], [5.16, 9.46, 29.34], [4.34, 5.72, 29.24], [1.21, 9.42, 29.32], [2.01, 5.72, 29.08], [3.24, 7.83, 28.13], [0.08, 7.57, 27.86], [3.17, 3.99, 46.98], [0.04, 4.98, 46.98], [0.04, 0.59, 45.74], [3.18, 2.24, 45.74], [3.18, 11.32, 45.93], [0.04, 3.79, 45.92], [2.04, 0.25, 45.94], [1.18, 2.6, 45.94], [4.32, 0.25, 45.95], [5.17, 2.6, 45.95], [0.04, 4.74, 44.56], [3.18, 4.24, 44.56], [0.04, 1.07, 43.72], [3.18, 1.77, 43.72], [3.18, 3.77, 42.51], [0.04, 11.33, 42.51], [0.04, 2.14, 42.5], [3.18, 0.7, 42.5], [5.14, 3.26, 42.49], [4.35, 11.85, 42.49], [1.21, 3.26, 42.5], [2.01, 11.85, 42.5], [3.18, 1.75, 41.27], [0.04, 1.1, 41.27], [3.17, 4.17, 40.41], [0.05, 4.81, 40.41], [0.04, 0.69, 39.19], [3.18, 2.16, 39.19], [3.18, 11.35, 39.19], [0.04, 3.76, 39.18], [2.01, 0.2, 39.18], [1.21, 2.64, 39.18], [4.35, 0.21, 39.19], [5.15, 2.64, 39.19], [0.04, 4.81, 37.96], [3.18, 4.17, 37.96], [0.04, 1.1, 37.1], [3.18, 1.75, 37.1], [3.18, 3.75, 35.87], [0.04, 11.36, 35.87], [0.04, 2.15, 35.87], [3.18, 0.7, 35.87], [5.15, 3.27, 35.87], [4.34, 11.84, 35.87], [1.21, 3.27, 35.87], [2.01, 11.84, 35.87], [3.18, 1.75, 34.64], [0.04, 1.1, 34.64], [3.17, 4.17, 33.79], [0.05, 4.81, 33.78], [0.04, 0.69, 32.54], [3.18, 2.19, 32.6], [3.18, 11.36, 32.55], [0.04, 3.79, 32.53], [2.01, 0.22, 32.59], [1.21, 2.65, 32.52], [4.36, 0.21, 32.6], [5.15, 2.66, 32.53], [0.04, 4.85, 31.32], [3.17, 4.21, 31.3], [0.06, 1.05, 30.39], [3.22, 1.72, 30.58], [3.17, 3.71, 29.17], [0.05, 11.36, 29.16], [0.07, 2.19, 29.27], [3.2, 0.7, 29.38], [5.15, 3.29, 29.32], [4.35, 11.85, 29.09], [1.21, 3.32, 29.35], [2.03, 11.85, 29.2], [3.13, 1.7, 28.12], [6.29, 1.45, 27.84]], "largest_force_eV_per_A": 0.067}, "notes_on_the_results": {"warnings": ["In the slab of ZrSiO₄, the elements' potentials have shifted from the bulk's by amounts that differ by 0.29 eV, and their mean places its edges.", "The joined cell has rearranged, moving an atom of O in YInO₃ by 1.7 Å, and another search could end elsewhere."]}, "run_times": ["structure search with the learned potential PET-MAD and D3 (264 atoms): 1,126 s on 16 vCPUs (AMD EPYC).", "r²SCAN+rVV10 potentials and edges of a bulk crystal in our DFT code, 2 runs (12 to 30 atoms): 5 to 14 s each on 16 vCPUs (AMD EPYC, Intel Xeon).", "HSE06 band edges of a bulk crystal in our DFT code (30 atoms): 16 s on 60 vCPUs (AMD EPYC).", "HSE06 band edges of a bulk crystal in our DFT code (12 atoms): 9 s on 16 vCPUs (AMD EPYC).", "r²SCAN+rVV10 relaxation of a slab in our DFT code, 7 runs (120 to 264 atoms): 149 to 1,140 s each on 16 vCPUs (AMD EPYC, Intel Xeon).", "r²SCAN+rVV10 single point of a slab in our DFT code, 7 runs (120 to 264 atoms): 58 to 259 s each on 16 vCPUs (AMD EPYC, Intel Xeon)."]}